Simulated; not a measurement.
{"formula": "La3Pt2Zn2Ge4", "space_group": "Immm", "property": "plasma frequency and Fermi velocity", "method": {"name": "r²SCAN", "program": "The DFT code and BoltzTraP2 26.3.1", "known_error": "In our tests on 28 metals, its plasma frequencies missed the measured ones by 13% in the median and were mostly too high, most of all in the magnets Fe and FeSn, at 1.7 and 2.6 times the measured."}, "notes": ["BoltzTraP2 interpolated the bands from 2568 irreducible k-points. The sums over the Fermi surface are at 300 K, without spin–orbit coupling. The plasma frequency is Drude's, unscreened. All electrons are taken to have one mean free path λ, which isn't calculated. Correlations that make electrons heavier are left out."], "structure": {"cell": {"a": 4.222, "b": 4.342, "c": 25.732}, "sites": [["La", "2a", 0, 0, 0], ["La", "4j", 0.5, 0, 0.3555], ["Pt", "4j", 0.5, 0, 0.0953], ["Zn", "4i", 0, 0, 0.2499], ["Ge", "4i", 0, 0, 0.451], ["Ge", "4j", 0.5, 0, 0.1922]], "relaxed_in": "r²SCAN", "starting_structure": "a guess, made by putting other elements into another crystal's structure, and relaxing or resizing it with learned potentials"}, "values": {"plasma_frequency_eV": 2.86, "rms_fermi_velocity_1e5_m_per_s": 4.2, "resistivity_times_mean_free_path_1e-16_ohm_m2": 28.3, "lowest_plasma_frequency_eV": 2.19, "highest_plasma_frequency_eV": 3.21, "resistivity_times_mean_free_path_along_best_axis_1e-16_ohm_m2": 19.4, "resistivity_times_mean_free_path_along_worst_axis_1e-16_ohm_m2": 50.7}, "ground_state": {"method": "r²SCAN", "program": "dft", "energy_above_hull_meV_per_atom": 0, "magnetic_order": "none"}, "notes_on_the_results": {"notes": ["The plasma frequency is 3.21 eV along a, 3.08 along b and 2.19 along c, with a root mean square of 2.86. On their own k-mesh, these sums have 0.38 states per eV and atom at the Fermi level.", "The resistivity times λ is 19.4 × 10⁻¹⁶ Ω m² along a, 28.6 along b and 50.7 along c, with a harmonic mean of 28.3."]}, "run_times": {"this_property": ["r²SCAN single point with band energies, 10 runs (11 atoms, 200 k-points): from 12 s (bands at 75 k-points) to 67 s (bands at 1,149 k-points) on 16 vCPUs (AMD EPYC), summing to 5.5 min.", "BoltzTraP2, band interpolation and Boltzmann transport, 5 runs (11 atoms): from 4 s (8 bands, 75 irreducible k-points) to 53 s (9 bands, 2,568 irreducible k-points) on 4 vCPUs (AMD EPYC), summing to 77 s.", "Together these used 94 vCPU-minutes."]}}